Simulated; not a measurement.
{"property": "ideal shear strength", "host": "InP", "host_structure": "zinc-blende", "load": "shear on (1 1 1) along [1 1 -2]", "guest": "Sb on 1 of 8 P sites", "cell": "In8P7Sb", "series": ["The ideal strength of zinc-blende InP in shear on (1 1 1) along [1 1 -2], with a guest on 1 of 8 P sites", "The ideal strength of zinc-blende InP in shear on (1 1 1) along [1 1 -2], by its share of Sb on P sites"], "definition": "The crystal's (1 1 1) planes, whose normal is z, are sheared evenly towards [1 1 -2], which is x, with its atoms and the other five stresses relaxed. The guests form an ordered, neutral superlattice, whether or not so much would dissolve. Its planes of guests can set the peak, so a random solution's strength may be quite different. The ideal strength is the first peak of the true stress against the engineering strain, along a path that keeps the cell's periodicity and the symmetry that the load leaves. It is an upper bound for a crystal with no defects, and real ones usually fail far below it.", "method": "r²SCAN, PBEsol and RPBE each relaxed the crystal and followed its own path, in VASP 6.6.1 (a patched build), in a cell of 16 atoms with 216 k-points and Gaussian smearing of 0.1 eV. All values are from plane waves to 600 eV and the PAW datasets In_d_GW, P_h and Sb_d_GW. Stresses were corrected for the basis's Pulay stress. An optimiser of ours relaxed whatever the load's symmetry leaves free, until what was left should change the stress by about 1% or 0.02 GPa, though a point, even the peak, can be some 6% high where the crystal is about to give way. The highest point was then nudged, within that symmetry, and relaxed again more tightly. A fall of under 2% or 0.1 GPa isn't counted as a peak. The peak is the highest calculated point, so its strain can be off by half a step, and its stress can be about 2% low. HSE06 is a single point at r²SCAN's peak, on 8 k-points. Its stress is the slope of its energy along that path, with r²SCAN's change to the finer mesh added, so it only estimates its own peak. The runs had no spin, and at the highest stress a start from parallel moments found no lower state. With no load, the cell was also relaxed from a shake, which found nothing over 0.015 eV lower. It was then relaxed with each unlike bond of the guest pulled open by 1 Å, which found nothing over 0.01 eV lower. The pure host's path, on its own usual k-mesh, was tested near its highest stress, and further back if it was unstable there. The test took the phonons by finite displacements (Phonopy), at the 16 wavevectors of a supercell of 32 atoms with 48 k-points, and long waves in every direction from the elastic constants under that stress. It misses instabilities at other wavevectors, and any that has healed by that strain. Wavevectors are in the conventional cell's reciprocal vectors. Gaps are those on the k-mesh. There is no spin–orbit coupling, zero-point motion or temperature.", "known_errors": "Values of this sort haven't been checked against measurements. In a sample of cases, a finer k-mesh with less smearing moved most peaks by under 1%, but several metals' by up to 7%. Where a curve pauses, the mesh can also decide whether that pause counts as the first peak, and so change the value severalfold. Single points in a second code, our DFT code, on the same structures gave most peak stresses within 2%, and all over 1 GPa within 6%. Where PBEsol's peak was estimated in the same way as HSE06's, as a test, it missed that functional's own by 1% at the median, but by over 10% in a few cases.", "doubts": ["Some of these results are doubtful; see the notes after them."], "peak_stress_GPa": {"r2SCAN": 3.99, "PBEsol": 3.31, "RPBE": 3.69, "HSE06": 4.64}, "agreement": "The methods span 1.33 GPa, or 34% of their mean size.", "strain_at_the_peak_percent": {"r2SCAN": 31.5, "PBEsol": 24.5, "RPBE": 31.5}, "how_the_path_ends": {"r2SCAN, PBEsol and RPBE": "The stress passes through a smooth peak."}, "earlier_instability": "Whether a distortion that the path forbids sets in earlier wasn't tested. In r²SCAN, in the pure host, no tested phonon or long wave is clearly unstable at a strain of 31.5%, where the stress is 96% of its highest.", "pure_host_peak_stress_on_the_same_k_points_GPa": {"r2SCAN": 4.76, "PBEsol": 3.98, "RPBE": 4.41}, "change_from_the_pure_host_percent": {"r2SCAN": -16.1, "PBEsol": -16.8, "RPBE": -16.3}, "agreement_on_the_change": "The methods agree on the sign. They span 0.7 percentage points, or 4% of their mean size.", "unstrained_crystal": {"space_group": "F-43m (216)", "conventional_cell_to_which_the_indices_refer_as_a_mean_over_the_supercell": {"r2SCAN": {"a_ang": 5.989}, "PBEsol": {"a_ang": 5.96}, "RPBE": {"a_ang": 6.106}}, "volume_that_the_guest_adds_good_to_about_1_r2SCAN_ang3": 17.4, "structure_r2SCAN": {"cell_ang": [[-2.445, 4.235, 6.915], [-2.445, -4.235, 6.915], [4.89, 0.0, 6.915]], "atoms_ang": ["In 0.000 0.000 -0.134", "In 2.571 0.000 3.502", "P 2.439 0.000 6.054", "In -1.285 -2.226 3.502", "P -1.220 -2.113 6.054", "In 1.227 -2.125 6.912", "P 1.220 -2.113 9.504", "In -1.285 2.226 3.502", "P -1.220 2.113 6.054", "In 1.227 2.125 6.912", "P 1.220 2.113 9.504", "In -2.453 0.000 6.912", "P -2.439 0.000 9.504", "In 0.000 0.000 10.381", "P 0.000 0.000 12.966", "Sb 0.000 0.000 2.593"]}}, "path_r2SCAN": {"columns": ["strain_percent", "stress_GPa", "energy_meV_per_atom", "volume_change_percent", "strain_along_z_percent", "the_In–Sb_bond_that_stretches_most_ang", "gap_eV"], "rows": ["0.0 | 0.0 | 0.0 | 0.0 | 0.0 | 2.727 | 0.52", "1.4 | 0.34 | 0.4 | 0.0 | 0.0 | 2.727 | 0.47", "3.5 | 0.83 | 2.5 | 0.0 | 0.0 | 2.728 | 0.41", "7.0 | 1.56 | 9.7 | -0.1 | 0.0 | 2.731 | 0.32", "10.5 | 2.18 | 20.9 | -0.3 | 0.0 | 2.735 | 0.23", "14.0 | 2.71 | 35.6 | -0.6 | -0.1 | 2.741 | 0.18", "17.5 | 3.13 | 53.3 | -1.0 | -0.2 | 2.749 | 0.16", "21.0 | 3.49 | 73.5 | -1.4 | -0.3 | 2.76 | 0.19", "24.5 | 3.76 | 95.6 | -2.0 | -0.5 | 2.772 | 0.23", "28.0 | 3.95 | 119.2 | -2.7 | -0.8 | 2.787 | 0.08", "29.8 | 3.99 | 131.3 | -3.1 | -0.9 | 2.796 | 0.0", "31.5 | 3.99 | 143.4 | -3.6 | -1.1 | 2.812 | 0.0", "33.2 | 3.89 | 155.3 | -4.3 | -1.2 | 2.836 | 0.0", "35.0 | 3.78 | 166.6 | -5.0 | -1.2 | 2.868 | 0.0"]}, "path_PBEsol_strain_percent_and_stress_GPa": "0.0 0.0; 1.4 0.32; 3.5 0.78; 7.0 1.45; 10.5 2.03; 14.0 2.5; 17.5 2.89; 21.0 3.17; 24.5 3.31; 26.2 3.28; 28.0 3.11", "path_RPBE_strain_percent_and_stress_GPa": "0.0 0.0; 1.4 0.31; 3.5 0.75; 7.0 1.42; 10.5 1.99; 14.0 2.48; 17.5 2.89; 21.0 3.22; 24.5 3.47; 28.0 3.65; 31.5 3.69; 33.2 3.62; 35.0 3.52", "at_the_highest_stress_r2SCAN": {"space_group": "Cm (8)", "stresses_xx_yy_zz_yz_xz_xy_GPa_tension_positive": [0.01, 0.03, 0.02, 0.0, 3.99, 0.0], "bonds_in_the_cell_with_their_lengths_unstrained_and_here_ang": ["2 In–Sb: 2.73 to 2.81", "6 In–P: 2.59 to 2.66", "4 In–P: 2.56 to 2.61", "2 In–P: 2.58 to 2.63", "2 In–Sb: 2.73 to 2.74", "2 In–P: 2.56 to 2.56", "2 In–P: 2.59 to 2.59", "4 In–P: 2.56 to 2.55", "4 In–P: 2.59 to 2.57", "2 In–P: 2.56 to 2.54", "2 In–P: 2.58 to 2.55"], "structure": {"cell_ang": [[-0.105, 4.419, 6.84], [-0.105, -4.419, 6.84], [6.745, 0.0, 6.84]], "atoms_ang": ["In -0.201 0.000 -0.160", "In 3.533 0.000 3.621", "P 4.048 0.000 6.125", "In -0.060 -2.295 3.428", "P 0.751 -2.226 5.910", "In 3.198 -2.301 6.959", "P 4.215 -2.226 9.418", "In -0.060 2.295 3.428", "P 0.751 2.226 5.910", "In 3.198 2.301 6.959", "P 4.215 2.226 9.418", "In -0.149 0.000 6.815", "P 0.825 0.000 9.294", "In 3.292 0.000 10.302", "P 4.105 0.000 12.805", "Sb 1.014 0.000 2.375"]}}, "gaps_there_on_HSE06's_mesh_eV": {"HSE06": 0.0, "r2SCAN": 0.0}, "notes_on_the_results": {"doubts": ["HSE06's estimate is rough, since on its coarser k-mesh the same estimate of r²SCAN's own stress is 12% off."]}, "run_times": ["r²SCAN relaxation of the crystal, in VASP, 2 runs (2 atoms): 41 to 186 s each on 16 vCPUs (AMD EPYC, Intel Xeon).", "r²SCAN relaxations of the crystal with its guest, in VASP (16 atoms): 1,140 s on 32 vCPUs (AMD EPYC).", "r²SCAN relaxation of the crystal, in VASP (16 atoms): 2,624 s on 32 vCPUs (Intel Xeon).", "r²SCAN relaxations along the path, in VASP, 8 runs (16 atoms): 1,225 to 2,980 s each on 32 vCPUs (AMD EPYC, Intel Xeon).", "r²SCAN relaxations along the path, in VASP, 7 runs (2 atoms): 278 to 1,731 s each on 16 vCPUs (AMD EPYC, Intel Xeon).", "r²SCAN phonons and stiffness of the unstrained crystal, in VASP (32 atoms): 2,566 s on 32 vCPUs (AMD EPYC).", "r²SCAN phonons and stiffness of the strained crystal, in VASP (32 atoms): 9,819 s on 32 vCPUs (Intel Xeon).", "r²SCAN single point at the peak, and a trial of moments, in VASP (16 atoms): 1,723 s on 32 vCPUs (AMD EPYC).", "HSE06 single point at the peak, in VASP (16 atoms): 2,448 s on 32 vCPUs (AMD EPYC).", "r²SCAN single point at the peak, in VASP (16 atoms): 66 s on 32 vCPUs (AMD EPYC).", "PBEsol relaxation of the crystal, in VASP (16 atoms): 246 s on 32 vCPUs (AMD EPYC).", "PBEsol relaxations along the path, in VASP, 5 runs (16 atoms): 1,290 to 1,831 s each on 32 vCPUs (AMD EPYC).", "PBEsol relaxation of the crystal, in VASP (2 atoms): 33 s on 16 vCPUs (AMD EPYC).", "PBEsol relaxations along the path, in VASP (2 atoms): 707 s on 16 vCPUs (AMD EPYC).", "RPBE relaxation of the crystal, in VASP (16 atoms): 241 s on 32 vCPUs (AMD EPYC).", "RPBE relaxations along the path, in VASP, 6 runs (16 atoms): 782 to 1,909 s each on 32 vCPUs (AMD EPYC, Intel Xeon).", "RPBE relaxation of the crystal, in VASP (2 atoms): 25 s on 16 vCPUs (Intel Xeon).", "RPBE relaxations along the path, in VASP (2 atoms): 771 s on 16 vCPUs (AMD EPYC)."]}